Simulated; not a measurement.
{"formula": "FrRu(SO4)2", "space_group": "C2/m", "property": "effective masses", "method": {"name": "r²SCAN without spin–orbit coupling or phonons, as the bare bands' conductivity masses, averaged over each edge's carriers at 300 K", "program": "The DFT code and BoltzTraP2 26.3.1"}, "notes": ["A carrier's mass is the harmonic mean over directions.", "The distance to the next band is the least at one k-point, among the states within 0.1 eV of the edge.", "The masses are averaged over magnetic domains.", "Spin–orbit coupling on its heavy atoms can change the masses markedly.", "The moments are held in their order, which a real crystal may have lost at 300 K. Another order, even of nearly the same energy, can halve or double a heavy mass.", "Values are capped at 50 mₑ. A heavier mass is only rough, and the interpolation's noise can make it far too light.", "The remaining notes are on the crystal's structure and ground state.", "Nearly all the compounds of Fr from which the hull is built are copies of like elements' compounds, so a missing competing phase is likelier than usual.", "The magnetic orders were compared without spin–orbit coupling, which is strong on Ru, and can change which is lowest.", "r²SCAN can choose the wrong magnetic order, or give one to a crystal that really has none."], "caution": "Some of these results are doubtful; see the notes after them.", "structure": {"cell": {"a": 8.191, "b": 5.226, "c": 8.845, "beta": 96.39}, "sites": [["Fr", "2a", 0, 0, 0], ["Ru", "2c", 0, 0, 0.5], ["S", "4i", 0.3802, 0, 0.6738], ["O", "4i", 0.2535, 0, 0.5427], ["O", "4i", 0.3208, 0, 0.8221], ["O", "8j", 0.0098, 0.2699, 0.3359]], "relaxed_in": "r²SCAN", "starting_structure": "a guess, made by putting other elements into another crystal's structure, with its cell estimated from like compounds, by learned potentials and a fit to DFT's volumes"}, "values": {"electron_mass_mₑ": "over 50", "electron_masses_by_direction_mₑ": {"at 6° from a": "over 50", "along b": "over 50", "at 6° from the normal to the ab plane": "over 50"}, "electron_density_of_states_mass_mₑ": 19, "effective_density_of_conduction_states_at_300_K_per_cm3": 2e+21, "distance_to_the_next_conduction_band_of_its_spin_eV": 1.18, "hole_mass_mₑ": 7.3, "hole_masses_by_direction_mₑ": {"along a": 4.2, "along b": 5.8, "normal to the ab plane": "over 50"}, "hole_density_of_states_mass_mₑ": 7.4, "effective_density_of_valence_states_at_300_K_per_cm3": 5e+20, "distance_to_the_next_valence_band_of_its_spin_eV": 0.3}, "ground_state": {"method": "r²SCAN", "program": "dft", "energy_above_hull_meV_per_atom": 0, "magnetic_order": "antiferromagnetic"}, "notes_on_the_results": {"notes": ["Electrons: 53 mₑ at 6° from a, 67 along b and 130 at 6° from the normal to the ab plane, with a harmonic mean of 72. Their density-of-states mass, with all bands and valleys, is 18.7 mₑ. At the edge's own wavevector, the next band of its spin lies 1.24 eV higher. Among the states within 0.1 eV of the edge, that vertical distance falls to about 1.18 eV.", "Holes: 4.25 mₑ along a, 5.79 along b and 3700 normal to the ab plane, with a harmonic mean of 7.35. Their density-of-states mass, with all bands and valleys, is 7.35 mₑ. At the edge's own wavevector, the next band of its spin lies 0.44 eV lower. Among the states within 0.1 eV of the edge, that vertical distance falls to about 0.30 eV.", "The gap of these bands, 0.76 eV, is well under HSE06's, 2.40, so their edges may be other states than the real ones, or have other shapes.", "The magnetic cell is twice as large as the crystal's primitive cell. That folds the bands, so the next band can be the same one, brought from another wavevector.", "The remaining notes are on the crystal's structure and ground state.", "Without a U, the gap in r²SCAN of a compound with moments on an open d shell can be several times too narrow."], "on_the_method": {"known_error": "We have no test on magnets or on bands as narrow as its electrons' and holes', whose masses depend strongly on the functional, and whose real carriers often hop as small polarons."}}, "run_times": {"this_property": ["r²SCAN single point with band energies, 4 runs (24 atoms, 128 k-points, spin-polarised): from 96 s (bands at 82 k-points) to 2.9 min (bands at 189 k-points) on 16 vCPUs, summing to 8.3 min.", "BoltzTraP2, band interpolation and Boltzmann transport (24 atoms, 8 bands, 239 irreducible k-points): 3 s on 4 vCPUs (AMD EPYC).", "Together these used 2.2 vCPU-hours."]}}